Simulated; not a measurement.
{"formula": "Ca2SbAt", "space_group": "R-3m", "property": "Bader charges", "method": {"name": "r²SCAN+rVV10, with Bader's analysis of the density", "program": "our DFT code", "known_error": "In our tests on over 100 crystals, our DFT code's and VASP's mean charges of an element differed by 0.01 e in the median, and by about 0.3 e at most, in perchlorates, where our DFT code's match a calculation with all the electrons."}, "notes": ["A Bader charge is not an oxidation state: in a salt it's usually smaller, and in an alloy it also counts how the atoms share the space.", "Our own script averages the atoms' charges, and gives any maximum of the density on a bond between two like atoms of a non-metal or metalloid to those atoms.", "The values leave out spin–orbit coupling.", "The remaining notes are on the crystal's structure and ground state.", "Nearly all the compounds of At from which the hull is built are copies of like elements' compounds, so a missing competing phase is likelier than usual.", "Spin–orbit coupling, left out unless a result names it, is strong in At. In our r²SCAN tests it raised four astatides' formation energies by 0.2 eV per At atom, lowered KAtF₄'s by as much, and narrowed the astatides' gaps by up to 0.9 eV.", "The gap in r²SCAN+rVV10 is typically 20 to 30% too narrow, by our tests.", "With spin–orbit coupling a gap in r²SCAN+rVV10 is usually too narrow, so it needn't be nearer the real one than the gap without."], "structure": {"cell": {"a": 4.635, "c": 22.824}, "sites": [["Ca", "6c", 0, 0, 0.2661], ["Sb", "3a", 0, 0, 0], ["At", "3b", 0, 0, 0.5]], "relaxed_in": "r²SCAN+rVV10", "starting_structure": "a guess, made by putting other elements into another crystal's structure, with its cell estimated from like compounds, by learned potentials and a fit to DFT's volumes"}, "values": {"mean_charges_e": {"Ca": 1.44, "Sb": -2.01, "At": -0.86}, "mean_basin_volumes_Å3": {"Ca": 15.9, "Sb": 53.7, "At": 56.1}}, "ground_state": {"method": "r²SCAN+rVV10", "program": "our DFT code", "energy_above_hull_meV_per_atom": 6, "magnetic_order": "none"}, "run_times": {"this_property": ["Our DFT code, r²SCAN+rVV10 single point with Bader charges (4 atoms, 256 k-points): 13 s on 4 vCPUs (Intel Xeon)."]}}